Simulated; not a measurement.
{"formula": "Pd12Pt6Sn", "space_group": "R-3", "property": "plasma frequency and Fermi velocity", "method": {"name": "r²SCAN", "program": "The DFT code and BoltzTraP2 26.3.1", "known_error": "In our tests on 28 metals, its plasma frequencies missed the measured ones by 13% in the median and were mostly too high, most of all in the magnets Fe and FeSn, at 1.7 and 2.6 times the measured."}, "notes": ["BoltzTraP2 interpolated the bands from 8143 irreducible k-points. The sums over the Fermi surface are at 300 K, without spin–orbit coupling. The plasma frequency is Drude's, unscreened. All electrons are taken to have one mean free path λ, which isn't calculated. Correlations that make electrons heavier are left out.", "These are the figures of the magnetic order that is given, and can change much with that order."], "caution": "Some of these results are doubtful; see the notes after them.", "structure": {"cell": {"a": 12.117, "c": 6.821}, "sites": [["Pd", "18f", 0.0173, 0.1402, 0.6655], ["Pd", "18f", 0.0697, 0.5598, 0.6683], ["Pt", "18f", 0.0358, 0.2821, 0.3287], ["Sn", "3a", 0, 0, 0]], "relaxed_in": "r²SCAN", "starting_structure": "a guess, made by putting other elements into another crystal's structure, and relaxing or resizing it with learned potentials"}, "values": {"plasma_frequency_eV": 3.07, "rms_fermi_velocity_1e5_m_per_s": 1.94, "resistivity_times_mean_free_path_1e-16_ohm_m2": 12.2, "lowest_plasma_frequency_eV": 3.01, "highest_plasma_frequency_eV": 3.09, "resistivity_times_mean_free_path_along_best_axis_1e-16_ohm_m2": 12.2, "resistivity_times_mean_free_path_along_worst_axis_1e-16_ohm_m2": 12.4, "spin_polarisation_of_current_percent": 7}, "ground_state": {"method": "r²SCAN", "program": "dft", "energy_above_hull_meV_per_atom": 6, "magnetic_order": "ferromagnetic", "kind_of_order_is_decided_in_this_method": false}, "notes_on_the_results": {"notes": ["The plasma frequency is 3.09 eV in the ab plane and 3.01 along c, with a root mean square of 3.07.", "The resistivity times λ is 12.2 × 10⁻¹⁶ Ω m² in the ab plane and 12.4 along c, with a harmonic mean of 12.2.", "The mean plasma frequency is 2.24 eV for the majority spin and 2.09 eV for the minority spin, which add in squares. In these sums the two spins have 0.60 and 0.86 states per eV and atom, with root-mean-square velocities of 2.21 and 1.72 × 10⁵ m/s. With one relaxation time, the current's spin polarisation is 7%, in favour of the majority spin.", "These figures aren't quite converged: between the two densest k-meshes that were used, the lowest, the middle and the highest plasma frequency differ by 0.09, 0.14 and 0.14 eV, and their root mean square by 4%.", "The remaining notes are on the crystal's structure and ground state.", "The magnetic order is undecided, since the lowest states are too close to rank with confidence. DFT often gives a metal weak moments that the real one lacks, so this one's may not be real.", "The moments vanish in a run with spin–orbit coupling, so the magnetic order that is given may exist only without it."]}, "run_times": {"this_property": ["r²SCAN single point with band energies, 62 runs (19 atoms, 320 k-points, spin-polarised): from 71 s (bands at 160 k-points) to 4.5 min (bands at 254 k-points) on 16 vCPUs, summing to 2.8 h.", "BoltzTraP2, band interpolation and Boltzmann transport, 5 runs (19 atoms): from 9 s (30 bands, 50 irreducible k-points) to 77 s (32 bands, 2,754 irreducible k-points) on 4 vCPUs (AMD EPYC), summing to 2.5 min.", "BoltzTraP2, band interpolation and Boltzmann transport (19 atoms, 32 bands, 8,143 irreducible k-points): 4.1 min on 32 vCPUs (Intel Xeon).", "Together these used 47 vCPU-hours."]}}